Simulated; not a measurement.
{"formula": "NbPtAu", "space_group": "Cmcm", "property": "Bader charges", "method": {"name": "r²SCAN, with Bader's analysis of the density", "program": "our DFT code", "known_error": "In our tests on over 100 crystals, our DFT code's and VASP's mean charges of an element differed by 0.01 e in the median, and by about 0.3 e at most, in perchlorates, where our DFT code's match a calculation with all the electrons."}, "notes": ["A Bader charge is not an oxidation state: in a salt it's usually smaller, and in an alloy it also counts how the atoms share the space.", "Our own script averages the atoms' charges, and gives any maximum of the density on a bond between two like atoms of a non-metal or metalloid to those atoms.", "Electrons between the atoms, as in an electride, count as an atom's unless the density has a maximum there.", "The values leave out spin–orbit coupling."], "values": {"mean_charges_e": {"Nb": 1.36, "Pt": -0.9, "Au": -0.46}, "mean_basin_volumes_Å3": {"Nb": 13.1, "Pt": 18.3, "Au": 18.1}}, "structure": {"cell": {"a": 2.815, "b": 15.056, "c": 4.667}, "sites": [["Nb", "4c", 0, 0.107, 0.25], ["Pt", "4c", 0, 0.4482, 0.25], ["Au", "4c", 0, 0.7799, 0.25]], "relaxed_in": "r²SCAN", "starting_structure": "a guess, made by putting other elements into another crystal's structure, and relaxing or resizing it with learned potentials"}, "ground_state": {"method": "r²SCAN", "program": "our DFT code", "energy_above_hull_meV_per_atom": 15, "magnetic_order": "none"}, "notes_on_the_results": {"notes": ["The remaining notes are on the crystal's structure and ground state.", "The crystal lies 15 meV per atom above another structure of this formula, one from our own calculations in space group C2/m."]}, "run_times": {"this_property": ["Our DFT code, r²SCAN single point with Bader charges (6 atoms, 972 k-points): 29 s on 4 vCPUs (AMD EPYC)."]}}